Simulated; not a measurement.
{"material": "4H SiC(0001)A on R3m MoS₂(0001)", "family": "junctions of semiconductors and insulators", "design": {"substrate": "MoS2 R3m", "film": "SiC 4H", "fit": 1}, "method": "One abrupt interface between two stoichiometric slabs in vacuum, at 0 K, with the film strained to the substrate. Indices are on the axes of each space group's standard setting. Each crystal was relaxed beforehand in r²SCAN+rVV10 in VASP. The learned potential PET-MAD ranked its faces and endings, and with D3 chose the arrangement, and but for magnetic metals and some other magnets set the film's thinning and inner displacements and each slab's far face, which DFT holds as they are. r²SCAN+rVV10 in our DFT code (PAW, 480 eV, dipole correction) relaxed up to 6 Å on each side of the interface, and the same atoms of each slab alone, for up to three pairs of endings. The values are those of the pair whose joined cell has the lowest energy in that DFT, once their unlike far faces are allowed for. The joined cells have the same atoms, and what one far face costs more than another is taken from single points of the same method, on slabs as wide as one repeat of the ending, which have those far faces, as the potential relaxed them, under the same top. Band edges are those of the unstrained bulk crystals in HSE06, plus any spin–orbit shift, lined up by the atoms' potentials in each slab's middle, and followed to the interface along any field there. The spin–orbit shifts of MoS₂ are from r²SCAN in VASP.", "check_against_measurements": {"summary": "The valence offsets were compared with published measurements on 103 pairs, whatever face was measured, and the conduction offsets on 40, many of them derived from measured gaps. They were 0.91 and 0.93 eV off (root mean square). Half of the valence offsets were within 0.38 eV, but 19 missed by over 1 eV, and the worst by 3.9 eV. Sorted afterwards, those with a face that is said to be made neutral by a partly filled plane, or with a warning of a field, did no better than predicting no change, and those with a gap of over 6 eV were about 1.2 eV off. The work and the dipole are unchecked. About a fifth of the library was added after this comparison: most of its magnets, ordered alloys and semimetals, every crystal of over 24 atoms, and those with Pr, Nd or a noble gas.", "properties": {"valence offset": {"bar": "missed, with a mean error in a change of 0.92 eV, against a bar of 0.35 and 1.76 for predicting no change", "least_change_taken_as_resolved": "0.95 eV"}, "conduction offset": {"bar": "missed, with a mean error in a change of 0.70 eV, against a bar of 0.35 and 1.42 for predicting no change", "least_change_taken_as_resolved": "0.95 eV"}}}, "known_limit": "Our DFT code often warns that a k-mesh, which is shifted off Γ, lacks the crystal's symmetry. For 107 bulk crystals with that warning, the HSE06 gaps were within 0.1 eV of VASP's. Its effect on the slabs is untested.", "warnings": ["Nothing tests how far the two crystals would react in time, or whether this interface could be grown. Other faces, endings or oxygen contents can give very different values."], "caution": "Some of these results are doubtful; see the notes after them.", "substrate": {"formula": "MoS2", "space_group": "R3m", "lattice_lengths_A": [3.178, 3.178, 18.608], "face": "(0001)", "cells_in_the_ending": 1, "outer_planes_before_relaxing": "S, Mo at 1.6 Å", "on_the_relaxed_bare_face": "each element's outermost atom lies at a depth of 0.0 Å for S and 1.6 Å for Mo", "hse06_gap_eV": 1.41, "r2scan_rvv10_gap_without_spin_orbit_coupling_eV": 1.02, "spin_orbit_coupling_included": true, "bare_ionisation_energy_eV": 5.74, "bare_electron_affinity_eV": 4.33}, "film": {"formula": "SiC", "space_group": "P6_3mc (4H)", "lattice_lengths_A": [3.074, 3.074, 10.063], "face": "(0001)A", "cells_in_the_ending": 4, "outer_planes_before_relaxing": "C, Si₄ at 1.9 Å, C₄ at 2.5 Å", "on_the_relaxed_bare_face": "each element's outermost atom lies at a depth of 0.0 Å for C and 1.0 Å for Si", "note": "The lattice lengths are the unstrained crystal's, and the bare levels the strained film's.", "hse06_gap_eV": 3.14, "r2scan_rvv10_gap_without_spin_orbit_coupling_eV": 2.57, "spin_orbit_coupling_included": false, "bare_ionisation_energy_eV": 7.51, "bare_electron_affinity_eV": 4.37}, "fit": "4 cells of SiC(0001)A on 4 of MoS₂(0001), in 35.0 Å² and 128 atoms; the film is strained by +3.4% and +3.4% in the plane and −0.7% along its normal", "values": {"valence_offset_eV": -1.48, "conduction_offset_eV": 0.25, "work_of_separation_J_per_m2": 0.75, "shortest_distance_across_A": 1.69, "interface_dipole_eV": 0.29, "alignment": "straddling (type I), with the lower conduction edge in MoS₂ and the higher valence edge in MoS₂"}, "standard_errors": {"valence_offset_eV": 0.09, "conduction_offset_eV": 0.09, "interface_dipole_eV": 0.09}, "definitions": {"valence_offset_eV": "The film's valence edge less the substrate's.", "conduction_offset_eV": "The film's conduction edge less the substrate's.", "work_of_separation_J_per_m2": "The energy to part the interface into two relaxed slabs, with the film still strained.", "shortest_distance_across_A": "The shortest distance between an atom of the substrate and one of the film.", "interface_dipole_eV": "How far joining raises the film's levels against the substrate's, from where a common vacuum level puts them.", "standard_errors": "Rough allowances for tied endings, a field in a slab, charge in r²SCAN's bands or a semimetal's gap on the k-mesh. They aren't statistical, and leave out the method's own error."}, "search": ["the learned potential PET-MAD, with D3's dispersion, relaxed 48 placings of 3 pairs of endings, and has a work of separation of 1.10 J/m² for this one", "MoS₂ ends, before relaxing and in one cell of its face, in S, Mo at 1.6 Å", "SiC(0001)A is made neutral by a partly filled outer plane, and ends, before relaxing and in 4 cells of its face, in C, Si₄ at 1.9 Å, C₄ at 2.5 Å"], "other_endings": ["in the same DFT with SiC ending in another arrangement of the same planes, which ranks 0.03 J/m² behind: valence offset −1.36 eV, conduction offset +0.37 eV, dipole +0.62 eV and work of separation 0.79 J/m², with a bare ionisation energy of 7.71 eV for SiC and C–S nearest across (its joined cell's furthest atom, of C, moved 1.95 Å; less sure, for a field in a slab, next to no gap in the joined cell, states deep in a bare slab's gap, a rearranged joined cell and a rearranged bare slab)", "in the same DFT with SiC ending in Si₃, C₄ at 0.6 Å, Si₄ at 2.5 Å, which ranks 0.11 J/m² behind: valence offset −0.72 eV, conduction offset +1.01 eV, dipole −0.86 eV and work of separation 1.08 J/m², with a bare ionisation energy of 5.60 eV for SiC and Si–S nearest across (its joined cell's furthest atom, of Si, moved 0.17 Å; less sure, for a field in a slab, next to no gap in the joined cell and states deep in a bare slab's gap)"], "bonding": "shortest distance across 1.69 Å (C–S, the film's atom first); contacts within 1.17 times their covalent radii and 0.7 Å of both atoms' shortest: C–S 2.9 per nm² at 1.69 Å", "structure": {"cell_A": [[6.355, 0.0, 0.0], [-3.178, 5.504, 0.0], [0.0, 0.0, 60.48]], "symbols": "S Mo S S Mo S S Mo S S Mo S S Mo S S Mo S S Mo S S Mo S S Mo S S Mo S S Mo S S Mo S S Mo S S Mo S S Mo S S Mo S C C C Si Si Si Si C C C C Si Si Si Si C C C C Si Si Si Si C C C C Si Si Si Si C C C C Si Si Si Si C C C C Si Si Si Si C C C C Si Si Si Si C C C C Si Si Si Si C C C C Si Si Si Si C C C C Si Si Si Si C", "substrate_atoms": 48, "positions_from_the_learned_potential_A": [[1.59, 0.93, 6.6], [1.59, 2.76, 8.15], [1.59, 0.93, 9.7], [-0.0, 0.0, 12.74], [-0.0, 1.83, 14.29], [0.0, 0.0, 15.85], [-0.0, 1.83, 18.94], [1.59, 0.92, 20.5], [0.0, 1.83, 22.05], [1.59, 2.76, 25.0], [1.54, 4.57, 26.57], [1.59, 2.76, 28.16], [-0.0, 3.68, 6.6], [3.18, 0.01, 8.15], [-0.0, 3.68, 9.7], [4.77, 2.75, 12.74], [-1.59, 4.59, 14.29], [-1.59, 2.75, 15.85], [-1.59, 4.59, 18.94], [-0.0, 3.67, 20.5], [-1.59, 4.59, 22.05], [3.18, 0.02, 25.0], [3.18, 1.84, 26.58], [3.18, 0.01, 28.16], [4.76, 0.93, 6.6], [-1.59, 2.76, 8.15], [4.76, 0.93, 9.7], [3.18, 0.0, 12.74], [3.18, 1.83, 14.29], [3.18, 0.0, 15.85], [3.18, 1.83, 18.94], [4.77, 0.92, 20.5], [3.18, 1.83, 22.05], [4.76, 2.76, 25.0], [-1.54, 4.56, 26.57], [-1.59, 2.76, 28.16], [3.18, 3.68, 6.6], [-0.0, 0.01, 8.15], [3.18, 3.68, 9.7], [1.59, 2.75, 12.74], [1.59, 4.59, 14.29], [1.59, 2.75, 15.85], [1.59, 4.59, 18.94], [3.18, 3.67, 20.5], [1.59, 4.59, 22.05], [-0.0, 0.01, 25.06], [-0.0, 1.9, 26.57], [0.0, 0.01, 27.99], [3.16, 0.05, 53.88], [1.6, 2.75, 53.88], [4.72, 2.75, 53.88], [1.32, 4.46, 53.4], [-1.35, 4.45, 53.4], [-0.02, 2.14, 53.4], [3.16, 1.85, 53.47], [1.6, 4.62, 51.52], [-1.63, 4.62, 51.52], [-0.02, 1.82, 51.52], [3.16, 1.85, 51.51], [4.74, 0.94, 50.93], [1.58, 0.94, 50.93], [-0.02, 3.68, 50.91], [3.16, 3.67, 50.93], [4.75, 0.93, 49.03], [1.57, 0.93, 49.03], [-0.02, 3.68, 49.03], [3.16, 3.68, 49.03], [1.57, 4.6, 48.43], [-1.6, 4.6, 48.43], [-0.02, 1.85, 48.43], [3.16, 1.85, 48.43], [1.58, 4.6, 46.53], [-1.6, 4.6, 46.53], [-0.01, 1.85, 46.53], [3.16, 1.85, 46.53], [6.34, 0.02, 45.92], [3.16, 0.02, 45.92], [1.57, 2.77, 45.92], [4.75, 2.77, 45.92], [6.34, 0.01, 44.03], [3.16, 0.01, 44.03], [1.57, 2.77, 44.03], [4.75, 2.77, 44.03], [1.57, 4.6, 43.43], [-1.6, 4.6, 43.43], [-0.01, 1.85, 43.43], [3.16, 1.85, 43.43], [1.57, 4.6, 41.54], [-1.6, 4.6, 41.54], [-0.01, 1.85, 41.54], [3.16, 1.85, 41.54], [4.75, 0.93, 40.93], [1.57, 0.93, 40.93], [-0.02, 3.68, 40.93], [3.16, 3.68, 40.93], [4.75, 0.93, 39.03], [1.57, 0.93, 39.03], [-0.02, 3.68, 39.03], [3.16, 3.68, 39.03], [1.57, 4.6, 38.43], [-1.6, 4.6, 38.43], [-0.02, 1.85, 38.43], [3.16, 1.85, 38.43], [1.58, 4.6, 36.54], [-1.6, 4.6, 36.54], [-0.01, 1.85, 36.54], [3.16, 1.85, 36.54], [6.34, 0.02, 35.93], [3.16, 0.02, 35.93], [1.57, 2.77, 35.93], [4.75, 2.77, 35.93], [6.34, 0.02, 34.04], [3.17, 0.03, 34.02], [1.59, 2.76, 34.02], [4.74, 2.76, 34.02], [1.57, 4.6, 33.48], [-1.6, 4.6, 33.48], [-0.01, 1.86, 33.48], [3.16, 1.85, 33.34], [1.55, 4.59, 31.6], [-1.58, 4.59, 31.6], [-0.01, 1.88, 31.6], [3.16, 1.85, 31.22], [4.9, 0.85, 30.86], [1.44, 0.85, 30.86], [-0.01, 3.69, 31.17], [3.17, 3.85, 30.86], [-0.01, 0.01, 29.69]], "relaxed_positions_A": [[1.59, 0.93, 6.6], [1.59, 2.76, 8.15], [1.59, 0.93, 9.7], [0.0, 0.0, 12.74], [0.0, 1.83, 14.29], [0.0, 0.0, 15.85], [0.0, 1.83, 18.94], [1.59, 0.92, 20.5], [0.0, 1.83, 22.05], [1.59, 2.76, 25.06], [1.54, 4.57, 26.63], [1.57, 2.77, 28.23], [-0.0, 3.68, 6.6], [3.18, 0.01, 8.15], [-0.0, 3.68, 9.7], [4.77, 2.75, 12.74], [-1.59, 4.59, 14.29], [-1.59, 2.75, 15.85], [-1.59, 4.59, 18.94], [0.0, 3.67, 20.5], [-1.59, 4.59, 22.05], [3.17, 0.02, 25.05], [3.18, 1.84, 26.61], [3.17, -0.01, 28.23], [4.76, 0.93, 6.6], [-1.59, 2.76, 8.15], [4.76, 0.93, 9.7], [3.18, 0.0, 12.74], [3.18, 1.83, 14.29], [3.18, 0.0, 15.85], [3.18, 1.83, 18.94], [4.77, 0.92, 20.5], [3.18, 1.83, 22.05], [4.75, 2.76, 25.05], [-1.54, 4.57, 26.63], [-1.58, 2.77, 28.23], [3.18, 3.68, 6.6], [-0.0, 0.01, 8.15], [3.18, 3.68, 9.7], [1.59, 2.75, 12.74], [1.59, 4.59, 14.29], [1.59, 2.75, 15.85], [1.59, 4.59, 18.94], [3.18, 3.67, 20.5], [1.59, 4.59, 22.05], [-0.0, 0.01, 25.1], [-0.01, 1.9, 26.63], [-0.0, 0.01, 28.05], [3.16, 0.05, 53.94], [1.6, 2.75, 53.93], [4.72, 2.75, 53.94], [1.32, 4.46, 53.46], [-1.34, 4.45, 53.45], [-0.02, 2.13, 53.46], [3.16, 1.85, 53.53], [1.6, 4.61, 51.57], [-1.62, 4.61, 51.57], [-0.01, 1.82, 51.57], [3.17, 1.84, 51.56], [4.75, 0.93, 50.98], [1.59, 0.93, 50.98], [-0.01, 3.68, 50.97], [3.17, 3.67, 50.98], [4.76, 0.93, 49.08], [1.58, 0.93, 49.08], [-0.01, 3.68, 49.08], [3.17, 3.68, 49.08], [1.58, 4.6, 48.48], [-1.6, 4.6, 48.48], [-0.01, 1.85, 48.48], [3.17, 1.85, 48.48], [1.58, 4.6, 46.59], [-1.6, 4.6, 46.59], [-0.01, 1.85, 46.59], [3.17, 1.85, 46.59], [6.35, 0.01, 45.98], [3.17, 0.01, 45.98], [1.58, 2.76, 45.98], [4.76, 2.76, 45.98], [6.35, 0.01, 44.08], [3.17, 0.01, 44.08], [1.58, 2.76, 44.08], [4.76, 2.76, 44.08], [1.58, 4.6, 43.48], [-1.6, 4.6, 43.48], [-0.01, 1.84, 43.48], [3.17, 1.84, 43.48], [1.58, 4.6, 41.59], [-1.6, 4.6, 41.59], [-0.01, 1.84, 41.59], [3.17, 1.84, 41.59], [4.76, 0.93, 40.98], [1.58, 0.93, 40.98], [-0.01, 3.68, 40.98], [3.17, 3.68, 40.98], [4.76, 0.93, 39.09], [1.58, 0.93, 39.09], [-0.01, 3.68, 39.09], [3.17, 3.68, 39.09], [1.58, 4.6, 38.49], [-1.6, 4.6, 38.49], [-0.01, 1.85, 38.49], [3.17, 1.85, 38.49], [1.58, 4.6, 36.6], [-1.6, 4.6, 36.6], [-0.01, 1.85, 36.6], [3.17, 1.85, 36.6], [6.35, 0.01, 35.99], [3.17, 0.01, 35.99], [1.58, 2.76, 35.99], [4.76, 2.76, 35.99], [6.35, 0.01, 34.1], [3.17, 0.03, 34.08], [1.59, 2.76, 34.08], [4.75, 2.76, 34.08], [1.57, 4.59, 33.51], [-1.59, 4.59, 33.51], [-0.01, 1.86, 33.51], [3.17, 1.85, 33.41], [1.56, 4.58, 31.66], [-1.57, 4.58, 31.66], [-0.01, 1.88, 31.66], [3.17, 1.85, 31.29], [4.91, 0.84, 30.95], [1.43, 0.84, 30.95], [-0.01, 3.68, 30.98], [3.17, 3.85, 30.95], [-0.01, 0.01, 29.75]], "largest_force_eV_per_A": 0.031}, "notes_on_the_results": {"warnings": ["The slab of SiC carries a field, by which its levels are put 0.58 eV lower at the interface than in its middle. The values are less sure for that.", "Alone, the slab of SiC has states deep in its gap, as a face that isn't fully reconstructed does. Its bare levels, the dipole and the work may therefore be far from a real surface's, and so may the line-up where the crystals hardly bond.", "The joined cell has next to no gap in r²SCAN, so the offsets depend on how the states there are filled.", "The joined cell has rearranged, moving an atom of Mo in MoS₂ by 1.9 Å and an atom of C in SiC by 1.9 Å, and another search could end elsewhere.", "Alone, the slab of SiC has rearranged, moving an atom of C by 2.0 Å, much as in the joined cell. Its bare levels are that slab's, and the work is measured against it.", "The comparison with measurements ranked the pairs of endings by their works of separation less the learned potential's costs of cutting their faces, and wasn't repeated with this ranking."]}, "run_times": ["structure search with the learned potential PET-MAD and D3 (128 atoms): 351 s on 16 vCPUs (AMD EPYC).", "r²SCAN+rVV10 potentials and edges of a bulk crystal in our DFT code, 2 runs (3 to 8 atoms): 9 s each on 16 vCPUs (AMD EPYC).", "HSE06 band edges of a bulk crystal in our DFT code, 2 runs (3 to 8 atoms): 6 to 17 s each on 16 vCPUs (AMD EPYC).", "r²SCAN+rVV10 relaxation of a slab in our DFT code, 7 runs (48 to 128 atoms): 41 to 670 s each on 16 vCPUs (AMD EPYC, Intel Xeon).", "r²SCAN+rVV10 single point of a slab in our DFT code, 7 runs (48 to 128 atoms): 19 to 240 s each on 16 vCPUs (AMD EPYC, Intel Xeon).", "r²SCAN+rVV10 single points of two or three slabs that differ in their far faces, for the ranking, in our DFT code, 2 runs (80 to 112 atoms): 115 to 176 s each on 16 vCPUs (Intel Xeon).", "HSE06 band edges of MoS₂, at listed points and over the zone, in our DFT code (3 atoms): 16 s on 16 vCPUs (AMD EPYC).", "HSE06 band edges of SiC, at listed points and over the zone, in our DFT code (8 atoms): 7 s on 16 vCPUs (AMD EPYC)."]}